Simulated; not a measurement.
{"formula": "Mg3Ir2Si", "space_group": "Fd-3m", "property": "Bader charges", "method": {"name": "r²SCAN, with Bader's analysis of the density", "program": "our DFT code", "known_error": "In our tests on over 100 crystals, our DFT code's and VASP's mean charges of an element differed by 0.01 e in the median, and by about 0.3 e at most, in perchlorates, where our DFT code's match a calculation with all the electrons."}, "notes": ["A Bader charge is not an oxidation state: in a salt it's usually smaller, and in an alloy it also counts how the atoms share the space.", "Our own script averages the atoms' charges, and gives any maximum of the density on a bond between two like atoms of a non-metal or metalloid to those atoms.", "Electrons between the atoms, as in an electride, count as an atom's unless the density has a maximum there.", "The values leave out spin–orbit coupling."], "structure": {"origin_choice": 2, "cell": {"a": 11.582}, "sites": [["Mg", "48f", 0.4254, 0.125, 0.125], ["Ir", "32e", 0.2117, 0.2117, 0.2117], ["Si", "16c", 0, 0, 0]], "relaxed_in": "r²SCAN", "starting_structure": "a guess, made by putting other elements into another crystal's structure, and relaxing or resizing it with learned potentials"}, "values": {"mean_charges_e": {"Mg": 1.54, "Ir": -2.64, "Si": 0.66}, "mean_basin_volumes_Å3": {"Mg": 6.5, "Ir": 32.9, "Si": 11.9}}, "ground_state": {"method": "r²SCAN", "program": "our DFT code", "energy_above_hull_meV_per_atom": 0, "magnetic_order": "none"}, "run_times": {"this_property": ["Our DFT code, r²SCAN single point with Bader charges (24 atoms, 6×6×6 k-mesh): 98 s on 4 vCPUs (Intel Xeon)."]}}